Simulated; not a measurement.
{"property": "local vibrational modes of a defect", "host": "bixbyite In₂O₃", "formula": "In2O3", "defect": "Zr on a site of In paired with an interstitial O", "symbol": "Zr_In–O_i", "charge": "-1", "space_group_of_the_host": "Ia-3", "series": ["Local modes of an interstitial O paired with another defect, in bixbyite In₂O₃", "Local modes of Zr_In–O_i in bixbyite In₂O₃, by charge", "Local modes of Zr_In–O_i(-1) across hosts"], "method": "Every value is calculated by DFT, and not measured, in the plane-wave PAW program VASP 6.6.1, and is in the meta-GGA r²SCAN unless it's under another method's name. The cell has 160 sites, on the lattice of r²SCAN in our DFT code, with one mean-value k-point, a cutoff of 500 eV and the PAW files In_d, O_GW_new and Zr_sv_GW. Its charge has a uniform background, and its forces no correction for that. Each run began with a rough one in PBEsol, from neutral atoms, whose mismatch in charge can set off a BRMIX warning there. The form and spin that it starts from were the lowest at this charge in HSE06, in a search of many sites, shapes and spins in our DFT code, on an earlier build, in which this charge is stable for some Fermi levels. That leaves out states whose carrier spreads into the host's bands. Such a search misses a lower form in about 4% of cases. r²SCAN relaxed that start, and moved the light atom (O#1) by ±0.02 Å along three axes. The other force constants began as the perfect supercell's in r²SCAN, with guessed springs for new bonds. Those that a local mode needs were then calculated, by further moves along it, until at least 95% of it lay along calculated moves. That analysis is by our own code. To compare methods, r²SCAN, the screened hybrid HSE06 and the GGAs PBEsol and RPBE were each set to relax the defect in a cell of 80 sites with one k-point, and to move it there along the highest of those modes, up to three (only the highest of a degenerate set), allowing for a small change in their shape. All keep that one lattice. Each method's own would change its values. There is no dispersion term, spin–orbit coupling, temperature or zero-point expansion of the lattice.", "lab_check": "For modes of heavier atoms, r²SCAN passed a check against 45 measured lines in semiconductors, with none in an oxide. It found no mode for one. Its harmonic values of the rest were 2.0% off on average and 9% at worst, and its changes between defects in one host were 8% off, with the right sign in 269 of the 270 that were over 3%. HSE06 was about 2% off, and PBEsol and RPBE 3 to 4% too low. Over both H and heavier atoms, 45 isotope shifts were 4.6% off. Most of the measured lines were read in abstracts, reviews and tables, and no mode in a gap of the host's bands was among them.", "known_error": "Most defects' modes in such crystals differ by under 3% between this cell and a smaller one. But among those for which the smaller was given up, as here, they differed by up to 15%, and no cell larger than this one was tried. Harder PAW files at 950 eV changed 115 defects' modes by 0.5% on average and 7% at most. Moving every atom changed three defects' by at most 0.2%. A mode near a band's edge can count as local in one cell and not in another, and one can be missed if it's weakly localised, above all in a gap, or if it lies mostly on a displaced neighbour. Under 1,000 cm⁻¹ HSE06's values, which come from its forces, are now and then rough. ", "definitions": "A local mode here lies outside the perfect crystal's phonon bands (over 1% above their top, or in a gap and 2.5% clear of them), and has at least 30% of its kinetic energy on the light atoms and their neighbours. The defect's other atoms may have modes of their own, which are given apart, and only where they were calculated and lie over 2% above the bands. The point group is that of the atoms within about 3 Å of the defect, to 0.05 Å. Modes that it makes degenerate are given as one, at their mean, since the cell's shape and its k-points can split them, and can lower the point group too. Wavenumbers are harmonic unless they're called anharmonic, and are for each element's commonest isotope. Whether a mode shows in infrared absorption or Raman scattering isn't calculated. A light atom's force constants and own wavenumbers are with every other atom held, along its three principal axes, and aren't lines of a spectrum. Its quartiles are those of the wavenumbers among which its kinetic energy along that axis is shared once all atoms move. Inside the host's bands these are rough, since they rest mostly on the perfect crystal's force constants, and are no sharp lines. A small v is a vacancy.", "notes": ["The perfect host's force constants were calculated with the PAW file In_d_GW in place of In_d.", "A smaller cell, of 80 sites, was tried first and given up. A light atom's bond came out 0.9% off the search's.", "HSE06 has no values, as by our test it relaxed to another structure, or put the unpaired electrons elsewhere."], "structure_in_r²SCAN": {"shape": "One O lies between the sites, with 1 Zr at 2.02 Å, 3 In at 2.15 to 2.37 Å and 6 O at 2.46 to 2.66 Å. One Zr lies on a 6-fold site of In, with 7 O at 2.02 to 2.36 Å. Those two atoms are 2.02 Å apart.", "point_group": "C1", "atoms_Å": {"O#1": "0.000 0.000 0.000", "Zr#2": "0.853 -1.302 1.292", "In#3": "1.249 1.416 -1.028", "In#4": "-1.430 -0.944 -1.367", "In#5": "-1.418 1.375 1.318", "O#6": "-0.656 -2.372 0.136", "O#7": "2.382 0.004 0.748", "O#8": "-0.177 0.656 -2.449", "O#9": "-0.042 0.109 2.581", "O#10": "-0.206 2.628 -0.013", "O#11": "-2.654 0.028 0.103", "O#12": "4.937 0.540 0.042", "O#13": "-0.135 -4.997 0.494"}, "largest_force_left_eV/Å": 0.007}, "electrons_in_r²SCAN": {"net_spin_μB": 0, "least_gap_within_one_spin_at_the_k_point_eV": 1.79, "energies_of_other_net_spins_above_it_unrelaxed_with_80_sites_and_one_k_point_eV": {"2 μB": 2.28}}, "top_of_the_host's_phonon_bands_in_r²SCAN": "628 cm⁻¹, from the force constants of a perfect cell of 160 sites. Those lack the long-range field of the longest longitudinal optical waves, which may lie higher, or in a gap. Without that field a gap among the optical bands can also close, and a mode in it then isn't listed.", "local_modes": [{"r²SCAN_wavenumber_cm⁻¹": 732, "degeneracy": 1, "lies": "17% above the host's phonon bands", "shares_of_its_kinetic_energy": {"O#1": 0.35, "O#7": 0.34, "O#9": 0.08, "O#8": 0.08, "O#6": 0.02, "Zr#2": 0.02, "O#12": 0.02}, "moves_for_a_longest_of_1": {"O#1": "0.32 -0.61 0.72", "Zr#2": "0.00 0.09 -0.05", "O#6": "0.15 0.20 0.09", "O#7": "-0.77 -0.61 -0.01", "O#8": "-0.22 0.05 -0.41", "O#9": "0.12 -0.31 -0.36", "O#10": "-0.09 0.19 0.04", "O#11": "-0.08 -0.03 0.06", "O#12": "0.22 0.04 -0.11"}, "changes_of_bonds_with_those_moves": {"O#1–Zr#2": -1.08, "O#1–In#3": 0.58, "O#1–In#4": 0.41, "O#1–In#5": 0.15, "O#1–O#6": -0.77, "O#1–O#7": -1.26, "O#1–O#8": 1.3, "O#1–O#9": -1.06, "O#1–O#10": 0.84, "O#1–O#11": 0.39}, "direction_of_O#1's_move": "17° from a ⟨111⟩ direction", "isotopes_in_r²SCAN": [{"change": "¹⁸O in place of ¹⁶O at O#1", "wavenumber_cm⁻¹": 720, "shift_cm⁻¹": -12.1}, {"change": "¹⁸O in place of ¹⁶O at O#7", "wavenumber_cm⁻¹": 722, "shift_cm⁻¹": -10.3}], "by_method_with_80_sites_and_one_k_point_cm⁻¹": {"r²SCAN": 753, "PBEsol": 732, "RPBE": 739}, "methods'_range_as_%_of_their_mean": 2.9}, {"r²SCAN_wavenumber_cm⁻¹": 685, "degeneracy": 1, "lies": "9% above the host's phonon bands", "shares_of_its_kinetic_energy": {"O#8": 0.35, "O#7": 0.27, "O#1": 0.11, "O#12": 0.05, "O#10": 0.04, "O#6": 0.03}, "moves_for_a_longest_of_1": {"O#1": "-0.19 -0.42 0.33", "Zr#2": "-0.05 -0.01 -0.02", "O#6": "0.05 0.24 -0.13", "O#7": "0.69 0.51 0.12", "O#8": "-0.60 0.13 -0.79", "O#10": "-0.15 0.28 0.06", "O#12": "-0.32 -0.10 0.19", "O#13": "0.06 -0.11 0.03"}, "changes_of_bonds_with_those_moves": {"O#1–Zr#2": -0.43, "O#1–In#3": 0.56, "O#1–In#4": -0.12, "O#1–O#6": -0.72, "O#1–O#7": 0.78, "O#1–O#8": 1.24, "O#1–O#9": -0.28, "O#1–O#10": 0.7, "O#1–O#11": -0.17}, "isotopes_in_r²SCAN": [{"change": "¹⁸O in place of ¹⁶O at O#1", "wavenumber_cm⁻¹": 681, "shift_cm⁻¹": -4.2}], "by_method_with_80_sites_and_one_k_point_cm⁻¹": {"r²SCAN": 709, "PBEsol": 685, "RPBE": 696}, "methods'_range_as_%_of_their_mean": 3.4}, {"r²SCAN_wavenumber_cm⁻¹": 659, "degeneracy": 1, "lies": "5% above the host's phonon bands, but so near them that the longest longitudinal optical waves, which the cell lacks, may reach it", "motion": "It's mostly a motion of other atoms, with under a tenth of its kinetic energy on O#1.", "shares_of_its_kinetic_energy": {"O#6": 0.37, "O#8": 0.15, "O#1": 0.1, "O#13": 0.09, "O#9": 0.03, "O#11": 0.02}, "moves_for_a_longest_of_1": {"O#1": "0.22 0.47 0.00", "O#6": "-0.26 -0.85 0.47", "O#7": "-0.15 -0.04 -0.02", "O#8": "-0.41 0.13 -0.47", "O#9": "-0.07 0.19 0.22", "O#10": "0.04 -0.12 0.01", "O#11": "-0.20 0.07 0.12", "O#12": "0.15 0.07 -0.09", "O#13": "-0.25 0.40 -0.11"}, "changes_of_bonds_with_those_moves": {"O#1–Zr#2": 0.22, "O#1–In#3": -0.45, "O#1–In#4": 0.35, "O#1–In#5": -0.15, "O#1–O#6": 1.42, "O#1–O#7": -0.36, "O#1–O#8": 0.41, "O#1–O#9": 0.22, "O#1–O#10": -0.57, "O#1–O#11": 0.41}, "isotopes_in_r²SCAN": [{"change": "¹⁸O in place of ¹⁶O at O#1", "wavenumber_cm⁻¹": 656, "shift_cm⁻¹": -3.4}, {"change": "¹⁸O in place of ¹⁶O at O#6", "wavenumber_cm⁻¹": 653, "shift_cm⁻¹": -6.7}], "by_method_with_80_sites_and_one_k_point_cm⁻¹": {"r²SCAN": 683, "PBEsol": 660, "RPBE": 673}, "methods'_range_as_%_of_their_mean": 3.5}, {"r²SCAN_wavenumber_cm⁻¹": 649, "degeneracy": 1, "lies": "3% above the host's phonon bands, but so near them that the longest longitudinal optical waves, which the cell lacks, may reach it", "motion": "It's mostly a motion of other atoms, with under a tenth of its kinetic energy on O#1.", "shares_of_its_kinetic_energy": {"O#9": 0.12, "O#6": 0.11, "O#12": 0.09, "O#1": 0.09, "O#13": 0.06, "O#7": 0.06, "O#11": 0.04, "O#8": 0.04}, "moves_for_a_longest_of_1": {"O#1": "-0.55 0.14 -0.66", "Zr#2": "0.09 -0.07 0.01", "In#3": "0.04 0.01 0.03", "In#4": "0.01 -0.02 0.05", "O#6": "0.03 0.72 -0.66", "O#7": "-0.51 -0.47 -0.10", "O#8": "-0.50 0.03 -0.33", "O#9": "-0.21 0.60 0.77", "O#10": "-0.13 -0.10 -0.04", "O#11": "0.46 -0.01 -0.39", "O#12": "0.71 0.28 -0.46", "O#13": "0.35 -0.60 0.18"}, "changes_of_bonds_with_those_moves": {"O#1–Zr#2": 0.83, "O#1–In#4": -0.74, "O#1–O#6": -0.71, "O#1–O#7": 0.2, "O#1–O#8": -0.35, "O#1–O#9": 1.45, "O#1–O#10": -0.27, "O#1–O#11": -1.0}, "isotopes_in_r²SCAN": [{"change": "¹⁸O in place of ¹⁶O at O#1", "wavenumber_cm⁻¹": 646, "shift_cm⁻¹": -3.0}]}, {"r²SCAN_wavenumber_cm⁻¹": 635, "degeneracy": 1, "lies": "1% above the host's phonon bands, but so near them that the longest longitudinal optical waves, which the cell lacks, may reach it", "motion": "It's mostly a motion of other atoms, with under a tenth of its kinetic energy on O#1.", "shares_of_its_kinetic_energy": {"O#9": 0.18, "O#10": 0.13, "O#11": 0.06, "O#1": 0.03}, "moves_for_a_longest_of_1": {"O#1": "0.09 -0.33 0.20", "Zr#2": "0.01 -0.01 -0.09", "O#6": "-0.04 -0.09 0.10", "O#7": "0.05 0.07 0.10", "O#8": "0.06 0.03 0.02", "O#9": "-0.18 0.58 0.80", "O#10": "-0.44 0.69 0.19", "O#11": "-0.41 0.05 0.41", "O#12": "0.25 0.12 -0.12", "O#13": "-0.01 -0.06 0.04"}, "changes_of_bonds_with_those_moves": {"O#1–Zr#2": -0.42, "O#1–In#3": 0.26, "O#1–In#5": 0.11, "O#1–O#6": -0.2, "O#1–O#8": 0.27, "O#1–O#9": 0.64, "O#1–O#10": 1.05, "O#1–O#11": 0.51}, "isotopes_in_r²SCAN": [{"change": "¹⁸O in place of ¹⁶O at O#1", "no_value": "It then mixes with other modes, or no longer counts as local."}]}], "light_atoms_in_r²SCAN": [{"atom": "O#1", "neighbours_Å": {"Zr#2": 2.022, "In#3": 2.15, "In#4": 2.192, "In#5": 2.375, "O#6": 2.465, "O#7": 2.497, "O#8": 2.541, "O#9": 2.583, "O#10": 2.636, "O#11": 2.656}, "principal_axes": [{"axis": "-0.21 0.67 -0.71", "force_constant_eV/Å²": 21.7, "own_wavenumber_cm⁻¹": 608, "quartiles_cm⁻¹": [490, 650, 730]}, {"axis": "0.82 0.52 0.25", "force_constant_eV/Å²": 15.3, "own_wavenumber_cm⁻¹": 510, "quartiles_cm⁻¹": [410, 510, 610]}, {"axis": "0.54 -0.53 -0.66", "force_constant_eV/Å²": 6.19, "own_wavenumber_cm⁻¹": 324, "quartiles_cm⁻¹": [200, 240, 390]}]}], "bonds_by_method_with_80_sites_and_one_k_point_Å": {"O#1–Zr#2": {"r²SCAN": 2.005, "PBEsol": 2.006, "RPBE": 2.013}}, "host_crystal": {"primitive_cell_Å": ["5.0785 5.0785 5.0785", "5.0785 -5.0785 -5.0785", "-5.0785 5.0785 -5.0785"], "supercell_matrices": {"160 sites": [[-1, 1, 0], [-1, -1, -2], [-1, -2, -1]], "80 sites": [[1, 0, 1], [0, 1, 1], [-1, -1, 0]]}}, "run_times": ["r²SCAN relaxation, force constants and local modes, in VASP, in the small cell (81 atoms): 8,025 s on 16 vCPUs (AMD EPYC).", "r²SCAN relaxation, force constants and local modes, in VASP, in the main cell (161 atoms): 18,669 s on 32 vCPUs (AMD EPYC).", "r²SCAN relaxation and displacements, in VASP, in the small cell (81 atoms): 1,870 s on 16 vCPUs (AMD EPYC).", "HSE06 relaxation and displacements, in VASP, in the small cell (81 atoms): 13,510 s on 32 vCPUs (AMD EPYC).", "PBEsol relaxation and displacements, in VASP, in the small cell (81 atoms): 572 s on 16 vCPUs (AMD EPYC).", "RPBE relaxation and displacements, in VASP, in the small cell (81 atoms): 1,214 s on 16 vCPUs (AMD EPYC).", "r²SCAN single point at another spin, in VASP, in the small cell (81 atoms): 316 s on 16 vCPUs (Intel Xeon)."]}